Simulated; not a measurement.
{"material": "amorphous Ge₁₃Si₁₀Se₇₇", "family": "chalcogenide glasses", "design": {"Ge": 13, "As": 0, "Sb": 0, "Si": 10, "Ga": 0, "chalcogens": {"Se": 100}}, "nominal_atomic_percent": {"Ge": 13, "Si": 10, "Se": 77.0}, "method": "One small cell of this glass, which a learned potential quenched from the melt. r²SCAN-D3 in the DFT code relaxed the atoms without spin, in a cell whose volume the potential had set, and HSE06 was run on the result. A gap lies between a cell's highest filled and lowest empty levels at Γ. The gap without tail states leaves about four orbitals per hundred atoms out of each band. The formation energy is from the elements' crystals, with no correction. The quench is many orders of magnitude faster than any real melt's, and the glass has no hydrogen or pores, so a deposited film may be denser or lighter. This composition may crystallise or unmix when it is really melted. In tests r²SCAN-D3 lowered the potential's resting cells by 20 to 75 meV/atom, so the potential's structures are approximate.", "check_against_measurements": "None of these values has been checked against measurements.", "atoms_in_the_cell": {"Ge": 11, "Se": 62, "Si": 8}, "shows_crystalline_order": false, "formation_energy_ev_per_atom": -0.187, "r2scan_gap_ev": 1.485, "r2scan_gap_without_tail_states_ev": 1.974, "hse06_gap_ev": 2.105, "hse06_gap_without_tail_states_ev": 2.615, "relaxation": {"converged": true, "steps": 48, "energy_change_ev": -2.636, "largest_force_left_ev_per_angstrom": 0.058}, "structure_from_the_learned_potential": {"cubic_cell_side_angstrom": 13.85, "positions_angstrom": {"Ge": [[3.475, 7.604, 13.848], [12.783, 11.838, 3.454], [5.26, 13.789, 5.137], [0.06, 9.37, 0.715], [12.909, 0.794, 5.599], [3.803, 1.968, 2.736], [10.347, 3.641, 12.788], [3.065, 6.733, 5.129], [12.372, 10.725, 8.755], [6.234, 7.568, 4.718], [13.305, 3.415, 13.346]], "Se": [[9.467, 9.106, 6.844], [0.597, 11.509, 5.142], [7.33, 1.959, 1.935], [13.271, 3.139, 8.062], [11.77, 0.302, 7.634], [0.21, 8.626, 4.486], [10.612, 5.599, 7.905], [0.362, 12.042, 9.513], [12.198, 3.705, 11.281], [3.881, 5.105, 6.672], [13.727, 9.176, 12.192], [11.991, 8.069, 1.304], [8.059, 4.144, 2.415], [7.764, 11.613, 8.624], [8.77, 2.989, 9.634], [10.82, 10.446, 10.542], [11.138, 11.96, 7.102], [3.517, 3.283, 9.904], [1.224, 13.708, 5.775], [13.758, 11.677, 1.281], [2.848, 11.345, 12.977], [5.859, 0.093, 10.486], [11.1, 6.58, 4.556], [4.715, 2.219, 4.887], [9.684, 5.843, 13.451], [1.501, 2.265, 13.453], [10.888, 10.413, 3.793], [5.21, 4.909, 9.977], [11.85, 0.173, 3.592], [10.202, 8.186, 10.346], [0.201, 5.505, 0.314], [2.813, 13.683, 2.365], [8.026, 8.496, 3.466], [8.482, 2.469, 11.909], [7.704, 1.098, 7.203], [4.611, 6.588, 3.34], [13.187, 3.152, 5.696], [5.899, 12.506, 0.254], [8.087, 11.694, 0.336], [11.481, 2.573, 0.744], [0.612, 5.126, 8.47], [12.983, 8.574, 7.961], [1.626, 4.531, 10.505], [3.206, 7.836, 11.511], [2.004, 8.379, 1.664], [6.046, 10.09, 11.222], [3.077, 8.984, 5.882], [4.317, 12.318, 3.524], [2.063, 10.415, 9.396], [3.964, 5.241, 0.091], [8.872, 12.554, 12.159], [4.393, 6.514, 8.49], [5.394, 9.262, 6.184], [9.107, 5.342, 9.705], [7.626, 13.638, 5.22], [5.436, 8.813, 0.664], [4.453, 13.032, 7.25], [0.817, 6.303, 4.453], [7.562, 5.311, 0.434], [5.275, 2.34, 0.887], [7.576, 6.013, 5.928], [2.133, 3.669, 2.94]], "Si": [[5.013, 10.62, 13.185], [10.838, 7.849, 8.176], [6.414, 13.426, 8.333], [1.994, 9.745, 11.584], [9.132, 7.52, 5.212], [2.017, 4.204, 0.725], [11.985, 8.441, 3.544], [7.11, 12.054, 10.759]]}}, "structure_relaxed_by_dft": {"cubic_cell_side_angstrom": 13.85, "positions_angstrom": {"Ge": [[3.179, 6.956, 13.289], [13.274, 11.854, 3.633], [5.717, 0.035, 5.352], [0.323, 9.397, 0.664], [13.398, 0.972, 5.52], [3.973, 1.026, 2.447], [9.811, 4.468, 13.306], [3.363, 6.702, 5.295], [12.351, 11.057, 8.685], [6.478, 7.804, 4.796], [12.708, 3.664, 13.392]], "Se": [[9.213, 9.27, 7.092], [0.865, 11.595, 5.516], [7.508, 1.789, 1.807], [12.508, 4.219, 6.639], [12.085, 0.753, 7.517], [0.702, 8.613, 4.243], [10.481, 5.902, 8.454], [0.55, 12.143, 9.325], [11.588, 5.051, 11.826], [4.579, 4.943, 6.337], [13.7, 9.968, 12.264], [12.204, 8.214, 1.254], [7.456, 3.735, 3.102], [8.18, 12.658, 8.89], [8.191, 3.635, 10.209], [10.681, 10.995, 10.437], [11.234, 12.465, 7.078], [2.318, 2.523, 8.989], [1.675, 13.796, 5.522], [0.395, 11.657, 1.482], [3.3, 10.759, 12.785], [5.626, 0.257, 10.8], [11.28, 6.87, 4.618], [4.559, 1.925, 4.546], [9.532, 6.187, 1.072], [0.711, 2.409, 12.61], [11.41, 10.478, 4.092], [4.309, 3.534, 9.706], [12.261, 0.121, 3.621], [10.305, 8.694, 10.716], [0.046, 4.971, 1.137], [3.694, 12.512, 2.756], [8.162, 9.114, 3.711], [7.629, 4.192, 12.418], [7.142, 2.099, 7.593], [4.755, 7.075, 3.393], [13.742, 3.22, 4.909], [6.273, 10.797, 0.726], [8.507, 10.885, 0.025], [10.831, 2.504, 0.385], [0.247, 5.33, 7.937], [12.761, 8.822, 7.97], [0.611, 3.917, 9.777], [2.183, 7.292, 11.164], [2.23, 8.092, 1.305], [6.508, 10.229, 10.808], [3.355, 8.748, 6.468], [5.841, 12.215, 3.676], [1.976, 10.29, 9.246], [3.667, 4.668, 0.036], [8.489, 12.939, 12.747], [4.433, 5.589, 8.603], [5.677, 8.76, 6.851], [8.131, 5.553, 8.911], [7.942, 0.715, 5.85], [5.48, 7.514, 12.924], [4.677, 13.208, 7.381], [1.176, 6.276, 4.488], [7.35, 5.521, 1.593], [5.458, 1.631, 0.689], [7.956, 6.101, 5.555], [1.834, 2.038, 2.202]], "Si": [[5.363, 9.787, 12.73], [10.632, 8.177, 8.539], [6.381, 0.18, 8.643], [1.91, 9.548, 11.418], [9.339, 7.88, 5.247], [1.706, 3.572, 0.496], [12.359, 8.524, 3.511], [7.187, 12.411, 10.924]]}}, "run_times": ["a learned potential's quench at 0.5 K/ps in LAMMPS, 4 melts to a run, 4 runs (400 atoms): 5,566 to 5,975 s each on 4 vCPUs (AMD EPYC).", "a learned potential's quench of 6 small cells in LAMMPS (79 atoms): 259 s on 4 vCPUs (AMD EPYC).", "r²SCAN-D3 relaxation, 6 runs (79 to 81 atoms): 252 to 713 s each on 16 vCPUs (AMD EPYC, Intel Xeon).", "r²SCAN-D3 single point, 6 runs (79 to 81 atoms): 9 to 46 s each on 16 vCPUs (AMD EPYC, Intel Xeon).", "HSE06 single point, 6 runs (79 to 81 atoms): 40 to 54 s each on 16 vCPUs (AMD EPYC, Intel Xeon)."]}